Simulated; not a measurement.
{"series": "Adsorption of NH3 on α-Al₂O₃(0001)", "what_changes": "how the surface is ended", "about": "These values are gathered from the members' own records, and the series may have further members that aren't given here. A pair of members is compared in the methods that have both. The methods disagree on it if two put it in opposite orders, each by more than any stated margin, and it's otherwise too close to tell if one is within that margin. Signs are counted likewise. A percentage is null where the mean size is within the margin. Agreement between methods doesn't show that they're right.", "quantities": [{"quantity": "adsorption energy, in eV", "methods_and_checks": ["Plane-wave PAW DFT, with one adsorbate in a periodic slab's cell. A learned potential proposed the poses, r²SCAN+rVV10 relaxed the best, and the other functionals took its lowest structure, which they relaxed again on metals and left as it was elsewhere, so another form may be lower in them. Each value is for the lowest structure found in which the adsorbate stays whole, counted from the clean slab and the free adsorbate, and is negative for binding. A member that reacted in every start, or in effect in its lowest structure, is missing. Reactions weren't searched for and no barrier was calculated, so a member with no remark on a lower product may be only metastable too. Members can also differ in their cell, as each one's coverage shows, and unlike surfaces in their slab's thickness and in how fully they're ended."], "members": [{"member": "bare α-Al₂O₃(0001)", "note": "0.7 per nm²; N bonded to the surface's Al at 1.97 Å", "r²SCAN+rVV10": -1.83, "rev-vdW-DF2": -1.68, "RPBE-D3": -1.58, "HSE06-D3": -1.84, "ωB97M-V": -1.78}, {"member": "chlorinated α-Al₂O₃(0001), with 5.1 terminal Cl and 5.1 bridging OH per nm²", "note": "0.7 per nm²; N bonded to the surface's Al at 2.05 Å, hydrogen-bonded; the search also met a lower product of a reaction, at -1.72 eV in r²SCAN+rVV10; its class is unchecked against measurements", "r²SCAN+rVV10": -1.03, "rev-vdW-DF2": -0.93, "RPBE-D3": -0.88, "HSE06-D3": -0.99, "ωB97M-V": -0.98}, {"member": "fluorinated α-Al₂O₃(0001), with 15.3 bridging F per nm²", "note": "0.7 per nm²; no bond to the surface; its class is unchecked against measurements", "r²SCAN+rVV10": -0.19, "rev-vdW-DF2": -0.15, "RPBE-D3": -0.13, "HSE06-D3": -0.18, "ωB97M-V": -0.2}, {"member": "fluorinated α-Al₂O₃(0001), with 5.1 terminal F and 5.1 bridging F per nm²", "note": "0.7 per nm²; N bonded to the surface's Al at 1.99 Å, hydrogen-bonded, with 1 Al–F bond of the slab opened; its class is unchecked against measurements", "r²SCAN+rVV10": -1.71, "rev-vdW-DF2": -1.55, "RPBE-D3": -1.44, "HSE06-D3": -1.65, "ωB97M-V": -1.66}, {"member": "hydroxylated α-Al₂O₃(0001), with 15.3 bridging OH per nm²", "note": "0.7 per nm²; hydrogen-bonded; its class is unchecked against measurements", "r²SCAN+rVV10": -0.54, "rev-vdW-DF2": -0.51, "RPBE-D3": -0.52, "HSE06-D3": -0.56, "ωB97M-V": -0.47}, {"member": "hydroxylated α-Al₂O₃(0001), with 5.1 terminal OH and 5.1 bridging OH per nm²", "note": "0.7 per nm²; N bonded to the surface's Al at 2.07 Å, hydrogen-bonded, with 1 O–H bond of the slab opened; the search also met a lower product of a reaction, at -1.87 eV in r²SCAN+rVV10; its class is unchecked against measurements", "r²SCAN+rVV10": -1.18, "rev-vdW-DF2": -1.08, "RPBE-D3": -1.03, "HSE06-D3": -1.09, "ωB97M-V": -1.11}], "agreement": {"margin": 0.05, "all methods": {"on_each_member's_sign": {"agree": 6, "disagree": 0}, "on_each_pair's_order": {"agree": 15, "disagree": 0}}, "rev-vdW-DF2 against r²SCAN+rVV10": {"on_each_member's_sign": {"agree": 6, "disagree": 0}, "on_each_pair's_order": {"agree": 15, "disagree": 0}, "mean_difference": 0.0967, "mean_absolute_difference_as_percent_of_the_mean_size": 9.0, "mean_absolute_difference_in_changes_between_members_as_percent_of_their_mean_size": 8.3}, "RPBE-D3 against r²SCAN+rVV10": {"on_each_member's_sign": {"agree": 6, "disagree": 0}, "on_each_pair's_order": {"agree": 15, "disagree": 0}, "mean_difference": 0.15, "mean_absolute_difference_as_percent_of_the_mean_size": 13.9, "mean_absolute_difference_in_changes_between_members_as_percent_of_their_mean_size": 15.3}, "HSE06-D3 against r²SCAN+rVV10": {"on_each_member's_sign": {"agree": 6, "disagree": 0}, "on_each_pair's_order": {"agree": 15, "disagree": 0}, "mean_difference": 0.0283, "mean_absolute_difference_as_percent_of_the_mean_size": 3.5, "mean_absolute_difference_in_changes_between_members_as_percent_of_their_mean_size": 6.7}, "ωB97M-V against r²SCAN+rVV10": {"on_each_member's_sign": {"agree": 6, "disagree": 0}, "on_each_pair's_order": {"agree": 15, "disagree": 0}, "mean_difference": 0.0467, "mean_absolute_difference_as_percent_of_the_mean_size": 4.6, "mean_absolute_difference_in_changes_between_members_as_percent_of_their_mean_size": 3.9}}}]}